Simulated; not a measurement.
{"formula": "TiSe2", "space_group": "P-3m1", "property": "electron–phonon coupling and superconductivity", "method": {"name": "An attempt at harmonic phonons and their coupling to the electrons by linear response in r²SCAN, without spin–orbit coupling", "program": "dft", "known_error": "In our tests, several metals that have been made had an imaginary phonon in PBEsol, and of the 48 that didn't, three had one in r²SCAN."}, "notes": ["The second relaxation and the linear response have no dispersion forces."], "caution": "The crystal's structure or ground state is in some doubt; see the notes after the results.", "structure": {"cell": {"a": 3.543, "c": 6.083}, "sites": [["Ti", "1a", 0, 0, 0], ["Se", "2d", "1/3", "2/3", 0.2501]], "relaxed_in": "r²SCAN+rVV10", "starting_structure": "a guess, made by putting other elements into another crystal's structure, and relaxing or resizing it with learned potentials"}, "values": {"electron_phonon_coupling_lambda": null, "superconducting_temperature_K": null}, "ground_state": {"method": "r²SCAN+rVV10", "program": "dft", "energy_above_hull_meV_per_atom": 0, "magnetic_order": "none"}, "notes_on_the_results": {"notes": ["No value is given. In r²SCAN it has an imaginary harmonic phonon, of 4.3i meV at q = (0.5, 0, 0) in the reciprocal axes of the cell that is given. The crystal may distort, or be held by its atoms' own motion, or the functional may be wrong. A mode this small can also come from too few k-points. In that phonon, Ti has 86% of the atoms' mean square displacement and Se 14%. That displacement is 100% in the plane of a and b. Of the mean square motion between Ti and its nearest neighbours (Se), 42% is along the bonds and the rest across them. The run stops at the first phonon past about 2.5i meV, so any that it hadn't reached may be more strongly imaginary. For the linear response, the crystal was first relaxed again in r²SCAN, where its volume is 5.0% larger and its cell's proportions change by 3%.", "The remaining notes are on the crystal's structure and ground state.", "The crystal's relaxation began in space group P-3m1 with 9 atoms in the primitive cell, and ended within 0.03 Å of a smaller cell in that group.", "Only estimates put some other structures of this formula higher, so one may still be lower. They rest on stored DFT results in the DFT code's r²SCAN, shifted by a fit to the scale of the DFT code's r²SCAN+rVV10. Only the shift depends on structures that a learned potential relaxed."]}, "run_times": {"this_property": ["r²SCAN single point (3 atoms, 196 k-points): 4 s on 4 vCPUs (AMD EPYC).", "r²SCAN relaxation (3 atoms, 648 k-points, 6 steps): 11 s on 4 vCPUs (AMD EPYC).", "r²SCAN relaxation (3 atoms, 3,600 k-points, 4 steps): 9 s on 16 vCPUs (AMD EPYC).", "r²SCAN DFPT electron–phonon coupling with its ground state, Boltzmann resistivity and Eliashberg equations, stopped early after an imaginary phonon (3 atoms, 288 k-points, 36-point q-mesh): 64 s on 16 vCPUs (AMD EPYC).", "Together these used 20 vCPU-minutes."]}}